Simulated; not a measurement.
{"formula": "Tl12PoS5", "space_group": "C2/m", "property": "Bader charges", "method": {"name": "r²SCAN+rVV10, with Bader's analysis of the density", "program": "our DFT code", "known_error": "In our tests on over 100 crystals, our DFT code's and VASP's mean charges of an element differed by 0.01 e in the median, and by about 0.3 e at most, in perchlorates, where our DFT code's match a calculation with all the electrons."}, "notes": ["Sites are numbered by element in the order of the structure's list, and are given only where an element's atoms differ by 0.05 e or more.", "A Bader charge is not an oxidation state: in a salt it's usually smaller, and in an alloy it also counts how the atoms share the space.", "Our own script averages the atoms' charges, and gives any maximum of the density on a bond between two like atoms of a non-metal or metalloid to those atoms.", "Electrons between the atoms, as in an electride, count as an atom's unless the density has a maximum there.", "The values leave out spin–orbit coupling.", "The remaining notes are on the crystal's structure and ground state.", "Nearly all the compounds of Po from which the hull is built are copies of like elements' compounds, so a missing competing phase is likelier than usual."], "values": {"mean_charges_e": {"Tl": 0.45, "Po": -0.57, "S": -0.97}, "charges_of_unlike_sites_e": {"Tl1": 0.49, "Tl2": 0.42, "Tl3": 0.48, "Tl4": 0.42}, "mean_basin_volumes_Å3": {"Tl": 32.0, "Po": 41.5, "S": 27.3}}, "structure": {"cell": {"a": 7.271, "b": 12.611, "c": 12.489, "beta": 101.13}, "sites": [["Tl", "4i", 0.1215, 0, 0.3617], ["Tl", "4i", 0.3227, 0, 0.8551], ["Tl", "8j", 0.1227, 0.333, 0.3692], ["Tl", "8j", 0.233, 0.1856, 0.1443], ["Po", "2a", 0, 0, 0], ["S", "2d", 0, 0.5, 0.5], ["S", "4g", 0, 0.3342, 0], ["S", "4h", 0, 0.1628, 0.5]], "relaxed_in": "r²SCAN+rVV10", "starting_structure": "a guess, made by putting other elements into another crystal's structure, with its cell estimated from like compounds, by learned potentials and a fit to DFT's volumes"}, "ground_state": {"method": "r²SCAN+rVV10", "program": "our DFT code", "energy_above_hull_meV_per_atom": 34, "magnetic_order": "none"}, "run_times": {"this_property": ["Our DFT code, r²SCAN+rVV10 single point with Bader charges (18 atoms, 196 k-points): 46 s on 16 vCPUs (Intel Xeon)."]}}